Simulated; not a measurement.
{"material": "amorphous Ta₄₁Si₃₆Y₁₃Ti₁₀ oxynitride with 31% N", "family": "silicate, aluminate and oxynitride glasses", "design": {"Al": 0, "Mg": 0, "Sr": 0, "La": 0, "Y": 13, "Sc": 0, "Ta": 41, "Ti": 10, "nitrogen": 31}, "nominal_atomic_percent": {"Ta": 14.37, "Si": 12.62, "Y": 4.56, "Ti": 3.5, "O": 44.81, "N": 20.13}, "method": "One small cell of this glass, which a learned potential quenched from the melt. r²SCAN in the DFT code relaxed the atoms without spin, in a cell whose volume the potential had set, and HSE06 was run on the result. A gap lies between a cell's highest filled and lowest empty levels at Γ, so tail and defect states count. The formation energy is from the elements' crystals and O₂ and N₂ molecules, with no correction. The quench is many orders of magnitude faster than any real melt's, and the glass has no hydrogen or pores, so a deposited film may be denser or lighter. This composition may crystallise, unmix or lose nitrogen when it is really melted.", "check_against_measurements": "None of these values has been checked against measurements.", "atoms_in_the_cell": {"N": 16, "O": 34, "Si": 10, "Ta": 11, "Ti": 3, "Y": 3}, "shows_crystalline_order": false, "formation_energy_ev_per_atom": -2.368, "r2scan_gap_ev": 2.212, "hse06_gap_ev": 3.201, "relaxation": {"converged": true, "steps": 11, "energy_change_ev": -0.552, "largest_force_left_ev_per_angstrom": 0.047}, "structure_from_the_learned_potential": {"cubic_cell_side_angstrom": 10.182, "positions_angstrom": {"N": [[2.108, 9.263, 5.175], [4.951, 2.874, 6.806], [0.451, 9.046, 2.826], [9.47, 10.045, 7.952], [7.12, 3.686, 8.241], [7.257, 6.41, 6.384], [2.119, 5.412, 7.693], [7.724, 1.502, 6.392], [2.022, 9.34, 8.101], [1.894, 4.103, 3.452], [1.367, 0.76, 0.119], [9.833, 5.12, 9.231], [9.235, 4.052, 6.562], [1.021, 1.174, 3.536], [5.064, 5.713, 7.871], [4.628, 2.819, 3.998]], "O": [[9.95, 3.42, 0.868], [7.719, 9.362, 2.948], [3.227, 9.087, 1.906], [4.407, 6.007, 4.612], [7.053, 5.829, 3.607], [4.227, 8.166, 6.485], [7.205, 9.031, 6.756], [3.583, 7.209, 9.997], [6.831, 3.792, 5.119], [5.709, 0.261, 1.589], [5.37, 4.712, 2.09], [9.216, 4.409, 3.559], [5.465, 7.641, 1.904], [2.704, 1.93, 8.362], [8.815, 0.595, 1.081], [9.499, 9.837, 5.291], [2.054, 6.892, 3.632], [7.143, 1.716, 3.443], [9.129, 2.415, 8.705], [2.403, 2.405, 5.805], [8.332, 7.187, 1.616], [2.223, 4.569, 0.154], [0.041, 7.42, 7.618], [4.618, 3.819, 9.415], [7.075, 5.512, 0.181], [7.36, 2.926, 0.962], [3.936, 0.46, 6.714], [3.991, 0.132, 9.791], [5.547, 0.104, 4.368], [0.479, 5.861, 1.596], [3.154, 1.689, 2.085], [10.046, 8.791, 10.007], [10.073, 6.099, 5.292], [5.865, 8.26, 9.173]], "Si": [[0.704, 9.831, 4.397], [2.977, 9.306, 6.608], [8.425, 10.095, 6.549], [6.495, 0.241, 3.026], [0.641, 4.767, 0.407], [5.485, 4.031, 7.965], [8.282, 2.839, 7.286], [0.375, 8.77, 8.379], [2.562, 0.485, 9.104], [3.499, 2.03, 6.937]], "Ta": [[5.391, 4.623, 3.996], [8.155, 4.07, 9.863], [3.432, 5.516, 9.059], [5.965, 7.526, 7.3], [9.738, 0.845, 9.632], [9.141, 8.86, 1.735], [8.235, 5.249, 5.254], [2.595, 2.475, 3.88], [0.765, 5.605, 3.486], [4.671, 8.686, 0.444], [0.275, 5.531, 7.396]], "Ti": [[6.028, 1.891, 5.248], [1.946, 0.25, 1.946], [6.719, 6.296, 1.824]], "Y": [[3.758, 8.029, 3.98], [9.103, 2.424, 2.666], [5.085, 2.599, 1.208]]}}, "structure_relaxed_by_dft": {"cubic_cell_side_angstrom": 10.182, "positions_angstrom": {"N": [[2.118, 9.093, 5.17], [4.964, 2.828, 6.824], [0.418, 8.964, 2.888], [9.476, 10.161, 8.184], [7.112, 3.766, 8.177], [7.22, 6.486, 6.392], [2.085, 5.538, 7.698], [7.779, 1.556, 6.371], [2.023, 9.306, 8.097], [1.508, 3.928, 3.46], [1.399, 0.704, 0.094], [9.866, 5.077, 9.165], [9.213, 4.198, 6.455], [1.07, 1.055, 3.606], [5.041, 5.743, 7.909], [4.574, 2.783, 3.926]], "O": [[10.044, 3.173, 0.687], [7.765, 9.387, 2.876], [3.233, 9.09, 1.975], [4.225, 5.834, 4.659], [6.848, 5.993, 3.734], [4.287, 8.144, 6.445], [7.244, 9.11, 6.941], [3.581, 7.262, 9.99], [6.801, 3.82, 5.11], [5.696, 0.317, 1.659], [5.45, 4.698, 2.083], [8.976, 4.543, 3.411], [5.473, 7.66, 1.946], [2.69, 1.901, 8.33], [8.953, 0.599, 1.098], [9.559, 9.82, 5.457], [2.075, 6.724, 3.367], [7.227, 1.789, 3.369], [9.19, 2.555, 8.549], [2.443, 2.41, 5.781], [8.384, 7.108, 1.855], [2.271, 4.493, 0.104], [10.137, 7.536, 7.614], [4.601, 3.803, 9.405], [7.124, 5.589, 0.198], [7.405, 2.918, 0.872], [3.899, 0.408, 6.682], [4.004, 0.1, 9.78], [5.752, 0.199, 4.446], [0.375, 5.654, 1.482], [3.061, 1.7, 2.058], [10.153, 8.546, 10.119], [9.99, 6.24, 5.113], [5.93, 8.234, 9.271]], "Si": [[0.7, 9.724, 4.459], [2.973, 9.226, 6.604], [8.48, 10.159, 6.694], [6.599, 0.296, 3.03], [0.681, 4.608, 0.298], [5.447, 4.034, 7.967], [8.302, 2.96, 7.193], [0.354, 8.806, 8.519], [2.582, 0.454, 9.074], [3.511, 1.979, 6.918]], "Ta": [[5.327, 4.573, 4.003], [8.093, 4.138, 9.805], [3.412, 5.563, 9.061], [5.991, 7.553, 7.323], [9.808, 1.183, 9.731], [9.2, 8.79, 1.692], [8.223, 5.373, 5.17], [2.528, 2.451, 3.876], [0.659, 5.593, 3.365], [4.71, 8.68, 0.458], [0.243, 5.662, 7.403]], "Ti": [[6.096, 1.92, 5.255], [1.955, 0.197, 1.943], [6.737, 6.307, 1.912]], "Y": [[3.702, 7.868, 3.966], [9.212, 2.518, 2.75], [5.108, 2.575, 1.293]]}}, "run_times": ["a learned potential's quench at 7 K/ps in LAMMPS, 4 melts to a run, 4 runs (399 to 400 atoms): 3,602 to 4,398 s each on 4 vCPUs (AMD EPYC).", "a learned potential's quench of 6 small cells in LAMMPS (80 atoms): 183 s on 4 vCPUs (AMD EPYC).", "r²SCAN relaxation, 6 runs (77 to 80 atoms): 41 to 115 s each on 16 vCPUs (AMD EPYC, Intel Xeon).", "r²SCAN single point, 6 runs (77 to 80 atoms): 7 to 14 s each on 16 vCPUs (AMD EPYC, Intel Xeon).", "HSE06 single point, 6 runs (77 to 80 atoms): 20 to 33 s each on 16 vCPUs (AMD EPYC, Intel Xeon)."]}